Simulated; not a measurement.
{"material": "Fm-3m La(100) on Fm-3m CaSe(100)", "family": "metals on semiconductors and insulators", "design": {"substrate": "CaSe", "film": "La Fm-3m", "fit": 1}, "method": "One abrupt interface between two stoichiometric slabs in vacuum, at 0 K, with the film strained to the substrate. Indices are on the axes of each space group's standard setting. Each crystal was relaxed beforehand in r²SCAN+rVV10 in VASP. The learned potential PET-MAD ranked its faces and endings, and with D3 chose the arrangement, and but for magnetic metals and some other magnets set the film's thinning and inner displacements and each slab's far face, which DFT holds as they are. r²SCAN+rVV10 in our DFT code (PAW, 480 eV, dipole correction) relaxed up to 6 Å on each side of the interface, and the same atoms of each slab alone, for up to three pairs of endings. The values are those of the pair with the highest work of separation less the cost of its two cuts, which is the potential's less what the bare slabs gain in DFT. Band edges are those of the unstrained bulk crystals in HSE06, plus any spin–orbit shift from r²SCAN in VASP, lined up by the atoms' potentials in each slab's middle, and followed to the interface along any field there.", "check_against_measurements": {"summary": "The barriers were compared with published measurements on 249 pairs, whatever face was measured and with a pair's two barriers related by its measured gap, and were 0.45 eV off for electrons and 0.53 for holes (root mean square), with the largest misses on wide gaps. Their differences between two substrates under one metal beat predicting none, though for electrons only narrowly without the gaps of over 5 eV, but those between two metals on one substrate didn't: they were 0.44 eV off against 0.38, though 70% of those measured at 0.2 eV or more had the right sign. The works were compared with those of 62 pairs, mostly from liquid drops on ceramics or glass and then raised by 28% (the median by which the solid metals' calculated surface energies exceed their liquids' measured surface tensions), and were 0.76 J/m² too high on average, most of all on nitrides, SiC and diamond, and their differences were worse than predicting none (1.04 against 0.54 J/m²). The dipole is unchecked. Where two metals' barriers were calculated to differ by 0.65 eV or more, the measured difference was typically a third of that, so a ranking of metals is the calculation's, and may not hold in real contacts. The 25 electron barriers that were calculated at 0.6 eV or less, with 1.5 eV or more for holes, were 0.5 eV too low on average. About a fifth of the library was added after this comparison: most of its magnets, ordered alloys and semimetals, every crystal of over 24 atoms, and those with Pr, Nd or a noble gas. Eleven electron barriers with those metals, seven of them Cr's, were then 0.77 eV off, or 0.43 without Cr on BN, which was 2.2 eV too low. Three more were stopped unfinished.", "properties": {"electron barrier": {"bar": "missed, with an error in a change of substrate of 0.63 eV, against a bar of 0.40 and 1.31 for predicting no change", "least_change_taken_as_resolved": "0.65 eV"}, "hole barrier": {"bar": "missed, with an error in a change of substrate of 0.80 eV, against a bar of 0.40 and 1.71 for predicting no change", "least_change_taken_as_resolved": "0.8 eV"}}, "failed": {"a barrier's change between two metals on one substrate": "an error of 0.44 eV, against a bar of 0.40 and 0.38 for predicting no change", "work of separation": "an error in a change of 1.04 J/m², against a bar of 0.45 and 0.54 for predicting no change"}}, "known_limit": "Against measurements of liquid metals on crystals with a gap, this method's works of separation did worse than predicting no change. They are those of ideal, clean faces, and can be many times the measured ones, above all on diamond, SiC and nitrides. Our DFT code often warns that a k-mesh, which is shifted off Γ, lacks the crystal's symmetry. For 107 bulk crystals with that warning, the HSE06 gaps were within 0.1 eV of VASP's. Its effect on the slabs is untested.", "warnings": ["Nothing tests how far the two crystals would react in time, or whether this interface could be grown. Other faces, endings or oxygen contents can give very different values."], "caution": "Some of these results are doubtful; see the notes after them.", "substrate": {"formula": "CaSe", "space_group": "Fm-3m", "lattice_lengths_A": [5.92, 5.92, 5.92], "face": "(100)", "cells_in_the_ending": 1, "outer_planes_before_relaxing": "CaSe, CaSe at 3.0 Å", "on_the_relaxed_bare_face": "each element's outermost atom lies at a depth of 0.0 Å for Se and 0.1 Å for Ca", "hse06_gap_eV": 2.85, "r2scan_rvv10_gap_without_spin_orbit_coupling_eV": 2.46, "spin_orbit_coupling_included": true, "bare_ionisation_energy_eV": 5.05, "bare_electron_affinity_eV": 2.2}, "film": {"formula": "La", "space_group": "Fm-3m", "lattice_lengths_A": [5.255, 5.255, 5.255], "face": "(100)", "cells_in_the_ending": 1, "outer_planes_before_relaxing": "La, La at 2.6 Å", "note": "The lattice lengths are the unstrained crystal's, and the bare levels the strained film's.", "bare_work_function_eV": 2.78}, "fit": "5 cells of La(100) on 4 of CaSe(100), with [031] along [011], in 70.1 Å² and 81 atoms; the film is strained by +0.8% and +0.8% in the plane and −2.1% along its normal", "values": {"electron_barrier_eV": 0.24, "hole_barrier_eV": 2.6, "work_of_separation_J_per_m2": 0.74, "shortest_distance_across_A": 3.08, "interface_dipole_eV": 0.34}, "standard_errors": {"electron_barrier_eV": 0.2, "hole_barrier_eV": 0.2, "interface_dipole_eV": 0.2}, "definitions": {"electron_barrier_eV": "The substrate's conduction edge less the Fermi level.", "hole_barrier_eV": "The Fermi level less the substrate's valence edge.", "work_of_separation_J_per_m2": "The energy to part the interface into two relaxed slabs, with the film still strained.", "shortest_distance_across_A": "The shortest distance between an atom of the substrate and one of the film.", "interface_dipole_eV": "How far joining raises the film's levels against the substrate's, from where a common vacuum level puts them.", "standard_errors": "Rough allowances for tied endings, a field in a slab, charge in r²SCAN's bands or a semimetal's gap on the k-mesh. They aren't statistical, and leave out the method's own error."}, "search": ["the learned potential PET-MAD, with D3's dispersion, relaxed 32 placings, and has a work of separation of 0.86 J/m² for this one", "CaSe ends, before relaxing and in one cell of its face, in CaSe, CaSe at 3.0 Å"], "other_endings": [], "bonding": "shortest distance across 3.08 Å (La–Se, the film's atom first); contacts within 1.17 times their covalent radii and 0.7 Å of both atoms' shortest: La–Se 5.7 per nm² at 3.08 Å, La–Ca 1.4 per nm² at 4.34 Å", "structure": {"cell_A": [[8.373, 0.0, 0.0], [0.0, 8.373, 0.0], [0.0, 0.0, 44.8]], "symbols": "Ca Se Ca Se Ca Se Ca Se Ca Se Ca Se Ca Se Ca Se Ca Se Ca Se Ca Se Ca Se Ca Se Ca Se Ca Se Ca Se Ca Se Ca Se Ca Se Ca Se Ca Se Ca Se Ca Se Ca Se Ca Se Ca Se Ca Se Ca Se La La La La La La La La La La La La La La La La La La La La La La La La La", "substrate_atoms": 56, "positions_from_the_learned_potential_A": [[0.0, 8.37, 7.04], [2.09, 2.09, 6.93], [2.09, 2.09, 9.9], [8.37, 8.37, 9.94], [0.0, 0.0, 12.88], [2.09, 2.09, 12.88], [2.09, 2.09, 15.84], [0.0, 0.0, 15.84], [0.0, 0.0, 18.8], [2.09, 2.09, 18.8], [2.1, 2.09, 21.7], [8.37, 8.37, 21.84], [8.36, 8.35, 24.84], [2.1, 2.07, 24.72], [0.0, 4.19, 7.04], [2.09, 6.28, 6.93], [2.09, 6.28, 9.9], [8.37, 4.19, 9.94], [0.0, 4.19, 12.88], [2.09, 6.28, 12.88], [2.09, 6.28, 15.84], [0.0, 4.19, 15.84], [0.0, 4.19, 18.8], [2.09, 6.28, 18.8], [2.1, 6.28, 21.72], [8.37, 4.18, 21.74], [0.01, 4.16, 24.58], [2.07, 6.25, 24.7], [4.19, 8.37, 7.04], [6.28, 2.09, 6.93], [6.28, 2.09, 9.9], [4.18, 8.37, 9.94], [4.19, 0.0, 12.88], [6.28, 2.09, 12.88], [6.28, 2.09, 15.84], [4.19, 0.0, 15.84], [4.19, 0.0, 18.8], [6.28, 2.09, 18.8], [6.29, 2.08, 21.72], [4.18, 8.37, 21.74], [4.17, 8.37, 24.57], [6.29, 2.11, 24.7], [4.19, 4.19, 7.04], [6.28, 6.28, 6.93], [6.28, 6.28, 9.9], [4.18, 4.19, 9.94], [4.19, 4.19, 12.88], [6.28, 6.28, 12.88], [6.28, 6.28, 15.84], [4.19, 4.19, 15.84], [4.19, 4.19, 18.8], [6.28, 6.28, 18.8], [6.28, 6.27, 21.72], [4.18, 4.18, 21.81], [4.18, 4.18, 24.78], [6.24, 6.29, 24.7], [4.99, 6.66, 37.87], [4.15, 4.15, 35.54], [4.99, 6.67, 32.86], [4.18, 4.21, 29.86], [5.75, 6.68, 27.68], [6.66, 3.31, 37.87], [5.83, 0.81, 35.54], [6.66, 3.32, 32.86], [5.48, 0.95, 30.39], [6.64, 2.55, 27.69], [1.64, 4.99, 37.87], [0.81, 2.48, 35.54], [1.64, 5.0, 32.86], [0.92, 2.87, 30.42], [1.71, 5.76, 27.69], [3.31, 1.64, 37.87], [2.48, 7.5, 35.54], [3.32, 1.65, 32.86], [2.83, 7.38, 30.41], [2.52, 1.7, 27.7], [8.34, 8.34, 37.87], [7.5, 5.83, 35.54], [8.34, 8.35, 32.86], [7.37, 5.46, 30.4], [8.32, 8.32, 29.06]], "relaxed_positions_A": [[0.0, 8.37, 7.04], [2.09, 2.09, 6.93], [2.09, 2.09, 9.9], [8.37, 8.37, 9.94], [0.0, 0.0, 12.88], [2.09, 2.09, 12.88], [2.09, 2.09, 15.84], [0.0, 0.0, 15.84], [0.0, 0.0, 18.8], [2.09, 2.09, 18.8], [2.09, 2.09, 21.74], [8.37, 8.37, 21.79], [8.37, 8.37, 24.84], [2.11, 2.09, 24.7], [0.0, 4.19, 7.04], [2.09, 6.28, 6.93], [2.09, 6.28, 9.9], [8.37, 4.19, 9.94], [0.0, 4.19, 12.88], [2.09, 6.28, 12.88], [2.09, 6.28, 15.84], [0.0, 4.19, 15.84], [0.0, 4.19, 18.8], [2.09, 6.28, 18.8], [2.08, 6.28, 21.74], [8.37, 4.18, 21.73], [-0.0, 4.18, 24.62], [2.09, 6.26, 24.7], [4.19, 8.37, 7.04], [6.28, 2.09, 6.93], [6.28, 2.09, 9.9], [4.18, 8.37, 9.94], [4.19, 0.0, 12.88], [6.28, 2.09, 12.88], [6.28, 2.09, 15.84], [4.19, 0.0, 15.84], [4.19, 0.0, 18.8], [6.28, 2.09, 18.8], [6.28, 2.09, 21.74], [4.18, 8.37, 21.73], [4.18, 8.37, 24.62], [6.28, 2.11, 24.7], [4.19, 4.19, 7.04], [6.28, 6.28, 6.93], [6.28, 6.28, 9.9], [4.18, 4.19, 9.94], [4.19, 4.19, 12.88], [6.28, 6.28, 12.88], [6.28, 6.28, 15.84], [4.19, 4.19, 15.84], [4.19, 4.19, 18.8], [6.28, 6.28, 18.8], [6.28, 6.28, 21.74], [4.18, 4.18, 21.74], [4.18, 4.18, 24.67], [6.26, 6.28, 24.71], [5.01, 6.67, 38.09], [4.17, 4.16, 35.76], [5.01, 6.68, 33.09], [4.18, 4.19, 30.13], [5.74, 6.53, 27.73], [6.68, 3.32, 38.09], [5.85, 0.81, 35.76], [6.68, 3.33, 33.09], [5.51, 0.92, 30.5], [6.52, 2.61, 27.74], [1.66, 5.0, 38.09], [0.82, 2.49, 35.76], [1.66, 5.01, 33.09], [0.92, 2.82, 30.5], [1.83, 5.75, 27.73], [3.33, 1.65, 38.09], [2.5, 7.51, 35.76], [3.33, 1.66, 33.09], [2.82, 7.44, 30.51], [2.6, 1.83, 27.73], [8.36, 8.35, 38.09], [7.52, 5.84, 35.76], [8.36, 8.36, 33.09], [7.45, 5.51, 30.5], [8.36, 8.36, 29.18]], "largest_force_eV_per_A": 0.066}, "notes_on_the_results": {"warnings": ["The Fermi level has reached r²SCAN's own conduction band, whose carriers hold it back, so the barriers are less sure. The edges are read just behind the relaxed atoms.", "The joined cell has rearranged, moving an atom of La in La by 1.2 Å, and another search could end elsewhere."]}, "run_times": ["structure search with the learned potential PET-MAD and D3 (81 atoms): 102 s on 16 vCPUs (AMD EPYC).", "r²SCAN+rVV10 potentials and edges of a bulk crystal in our DFT code (2 atoms): 9 s on 16 vCPUs (AMD EPYC).", "HSE06 band edges of a bulk crystal in our DFT code (2 atoms): 5 s on 16 vCPUs (AMD EPYC).", "r²SCAN+rVV10 relaxation of a slab in our DFT code, 2 runs (56 to 81 atoms): 47 to 336 s each on 16 vCPUs (Intel Xeon).", "r²SCAN+rVV10 single point of a slab in our DFT code, 3 runs (25 to 81 atoms): 52 to 505 s each on 16 vCPUs (AMD EPYC, Intel Xeon).", "r²SCAN+rVV10 relaxation of a slab in our DFT code (25 atoms): 97 s on 16 vCPUs (Intel Xeon)."]}